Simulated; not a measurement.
{"formula": "SrPt2P2", "space_group": "P4/nmm", "property": "plasma frequency and Fermi velocity", "method": {"name": "r²SCAN", "program": "The DFT code and BoltzTraP2 26.3.1", "known_error": "In our tests on 28 metals, its plasma frequencies missed the measured ones by 13% in the median and were mostly too high, most of all in the magnets Fe and FeSn, at 1.7 and 2.6 times the measured."}, "notes": ["BoltzTraP2 interpolated the bands from 1792 irreducible k-points. The sums over the Fermi surface are at 300 K, without spin–orbit coupling. The plasma frequency is Drude's, unscreened. All electrons are taken to have one mean free path λ, which isn't calculated. Correlations that make electrons heavier are left out."], "structure": {"origin_choice": 2, "cell": {"a": 4.333, "c": 9.616}, "sites": [["Sr", "2c", 0.25, 0.25, 0.2556], ["Pt", "2a", 0.75, 0.25, 0], ["Pt", "2c", 0.25, 0.25, 0.6121], ["P", "2b", 0.75, 0.25, 0.5], ["P", "2c", 0.25, 0.25, 0.8683]], "relaxed_in": "r²SCAN", "starting_structure": "a guess, made by putting other elements into a known structure and scaling its cell"}, "values": {"plasma_frequency_eV": 4.21, "rms_fermi_velocity_1e5_m_per_s": 4.18, "resistivity_times_mean_free_path_1e-16_ohm_m2": 14.0, "lowest_plasma_frequency_eV": 3.04, "highest_plasma_frequency_eV": 4.69, "resistivity_times_mean_free_path_along_best_axis_1e-16_ohm_m2": 11.4, "resistivity_times_mean_free_path_along_worst_axis_1e-16_ohm_m2": 26.2}, "ground_state": {"method": "r²SCAN", "program": "dft", "energy_above_hull_meV_per_atom": 139, "magnetic_order": "none"}, "notes_on_the_results": {"notes": ["The plasma frequency is 4.69 eV in the ab plane and 3.04 along c, with a root mean square of 4.21. On their own k-mesh, these sums have 0.70 states per eV and atom at the Fermi level.", "The resistivity times λ is 11.4 × 10⁻¹⁶ Ω m² in the ab plane and 26.2 along c, with a harmonic mean of 14.0."]}, "run_times": {"this_property": ["r²SCAN single point with band energies (10 atoms, 256 k-points, bands at 50 k-points): 18 s on 4 vCPUs (AMD EPYC).", "r²SCAN single point with band energies, 9 runs (10 atoms, 256 k-points): from 8 s (bands at 126 k-points) to 20 s (bands at 896 k-points) on 16 vCPUs (AMD EPYC), summing to 1.9 min.", "BoltzTraP2, band interpolation and Boltzmann transport, 5 runs (10 atoms, 5 bands): from 4 s (50 irreducible k-points) to 22 s (1,792 irreducible k-points) on 4 vCPUs (Intel Xeon), summing to 48 s.", "Together these used 34 vCPU-minutes."]}}